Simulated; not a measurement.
{"material": "R-3m PdCoO₂(01-12) on Ia-3 Gd₂O₃(110)", "family": "metals on semiconductors and insulators", "design": {"substrate": "Gd2O3", "film": "PdCoO2", "fit": 1}, "method": "One abrupt interface between two stoichiometric slabs in vacuum, at 0 K, with the film strained to the substrate. Indices are on the axes of each space group's standard setting. Each crystal was relaxed beforehand in r²SCAN+rVV10 in VASP. The learned potential PET-MAD ranked its faces and endings, and with D3 chose the arrangement, and but for magnetic metals and some other magnets set the film's thinning and inner displacements and each slab's far face, which DFT holds as they are. r²SCAN+rVV10 in our DFT code (PAW, 480 eV, dipole correction) relaxed up to 6 Å on each side of the interface, and the same atoms of each slab alone, for up to three pairs of endings. The values are those of the pair with the highest work of separation less the cost of its two cuts, which is the potential's less what the bare slabs gain in DFT. Band edges are those of the unstrained bulk crystals in HSE06, plus any spin–orbit shift from r²SCAN in VASP, lined up by the atoms' potentials in each slab's middle, and followed to the interface along any field there.", "check_against_measurements": {"summary": "The barriers were compared with published measurements on 249 pairs, whatever face was measured and with a pair's two barriers related by its measured gap, and were 0.45 eV off for electrons and 0.53 for holes (root mean square), with the largest misses on wide gaps. Their differences between two substrates under one metal beat predicting none, though for electrons only narrowly without the gaps of over 5 eV, but those between two metals on one substrate didn't: they were 0.44 eV off against 0.38, though 70% of those measured at 0.2 eV or more had the right sign. The works were compared with those of 62 pairs, mostly from liquid drops on ceramics or glass and then raised by 28% (the median by which the solid metals' calculated surface energies exceed their liquids' measured surface tensions), and were 0.76 J/m² too high on average, most of all on nitrides, SiC and diamond, and their differences were worse than predicting none (1.04 against 0.54 J/m²). The dipole is unchecked. Where two metals' barriers were calculated to differ by 0.65 eV or more, the measured difference was typically a third of that, so a ranking of metals is the calculation's, and may not hold in real contacts. The 25 electron barriers that were calculated at 0.6 eV or less, with 1.5 eV or more for holes, were 0.5 eV too low on average. About a fifth of the library was added after this comparison: most of its magnets, ordered alloys and semimetals, every crystal of over 24 atoms, and those with Pr, Nd or a noble gas. Eleven electron barriers with those metals, seven of them Cr's, were then 0.77 eV off, or 0.43 without Cr on BN, which was 2.2 eV too low. Three more were stopped unfinished.", "properties": {"electron barrier": {"bar": "missed, with an error in a change of substrate of 0.63 eV, against a bar of 0.40 and 1.31 for predicting no change", "least_change_taken_as_resolved": "0.65 eV"}, "hole barrier": {"bar": "missed, with an error in a change of substrate of 0.80 eV, against a bar of 0.40 and 1.71 for predicting no change", "least_change_taken_as_resolved": "0.8 eV"}}, "failed": {"a barrier's change between two metals on one substrate": "an error of 0.44 eV, against a bar of 0.40 and 0.38 for predicting no change", "work of separation": "an error in a change of 1.04 J/m², against a bar of 0.45 and 0.54 for predicting no change"}}, "warnings": ["The 4f electrons of Gd are held in the core, as for a trivalent atom, by pslibrary's PAW files with an added f projector that was set by agreement with VASP.", "Only those faces of Gd₂O₃ that have small cells were tried, so it may have one of lower energy.", "Nothing tests how far the two crystals would react in time, or whether this interface could be grown. Other faces, endings or oxygen contents can give very different values."], "caution": "Some of these results are doubtful; see the notes after them.", "substrate": {"formula": "Gd2O3", "space_group": "Ia-3", "lattice_lengths_A": [10.717, 10.717, 10.717], "face": "(110)", "cells_in_the_ending": 1, "outer_planes_before_relaxing": "GdO₃, Gd₃O₂ at 0.4 Å, O at 0.6 Å, Gd₃O₃ at 2.1 Å", "on_the_relaxed_bare_face": "each element's outermost atom lies at a depth of 0.0 Å for O and 0.2 Å for Gd", "hse06_gap_eV": 5.39, "r2scan_rvv10_gap_without_spin_orbit_coupling_eV": 4.34, "spin_orbit_coupling_included": true, "bare_ionisation_energy_eV": 5.9, "bare_electron_affinity_eV": 0.5}, "film": {"formula": "PdCoO2", "space_group": "R-3m", "lattice_lengths_A": [2.817, 2.817, 17.74], "face": "(01-12)", "cells_in_the_ending": 1, "outer_planes_before_relaxing": "O, PdCo at 0.5 Å, O at 1.1 Å, O at 2.4 Å", "on_the_relaxed_bare_face": "each element's outermost atom lies at a depth of 0.0 Å for O, 0.5 Å for Co and 0.5 Å for Pd", "note": "The lattice lengths are the unstrained crystal's, and the bare levels the strained film's.", "bare_work_function_eV": 4.99}, "fit": "9 cells of PdCoO₂(01-12) on 2 of Gd₂O₃(110), with [6-2-4-1] along [001], in 162.4 Å² and 380 atoms; the film is strained by +3.5% and +0.9% in the plane and −1.7% along its normal", "values": {"electron_barrier_eV": 2.94, "hole_barrier_eV": 2.45, "work_of_separation_J_per_m2": 1.23, "shortest_distance_across_A": 1.9, "interface_dipole_eV": 1.55}, "standard_errors": {"electron_barrier_eV": 0.04, "hole_barrier_eV": 0.04, "interface_dipole_eV": 0.15}, "definitions": {"electron_barrier_eV": "The substrate's conduction edge less the Fermi level.", "hole_barrier_eV": "The Fermi level less the substrate's valence edge.", "work_of_separation_J_per_m2": "The energy to part the interface into two relaxed slabs, with the film still strained.", "shortest_distance_across_A": "The shortest distance between an atom of the substrate and one of the film.", "interface_dipole_eV": "How far joining raises the film's levels against the substrate's, from where a common vacuum level puts them.", "standard_errors": "Rough allowances for tied endings, a field in a slab, charge in r²SCAN's bands or a semimetal's gap on the k-mesh. They aren't statistical, and leave out the method's own error."}, "search": ["the learned potential PET-MAD, with D3's dispersion, relaxed 64 placings of 2 pairs of endings, and has a work of separation of 1.23 J/m² for this one", "Gd₂O₃ ends, before relaxing and in one cell of its face, in GdO₃, Gd₃O₂ at 0.4 Å, O at 0.6 Å, Gd₃O₃ at 2.1 Å", "PdCoO₂ ends, before relaxing and in one cell of its face, in O, PdCo at 0.5 Å, O at 1.1 Å, O at 2.4 Å", "the potential has no spin, and was given Y in place of Gd"], "other_endings": ["in the same DFT with Gd₂O₃ ending in Gd₃O₃, GdO₃ at 0.4 Å, GdO₃ at 1.9 Å, Gd₃O₂ at 2.2 Å, which ranks 0.00 J/m² behind: electron barrier 2.86 eV, hole barrier 2.54 eV, dipole +1.84 eV and work of separation 1.22 J/m², with a bare ionisation energy of 5.69 eV for Gd₂O₃ and Co–O nearest across (its joined cell's furthest atom, of O, moved 1.15 Å)", "another pair of endings ties with the first, in this ranking or in the potential's alone, so its values could have come first"], "bonding": "shortest distance across 1.90 Å (Co–O, the film's atom first); contacts within 1.17 times their covalent radii and 0.7 Å of both atoms' shortest: Co–O 2.5 per nm² at 1.90–2.06 Å, O–Gd 4.9 per nm² at 2.26–2.85 Å, Pd–O 1.2 per nm² at 2.26–2.39 Å, Co–Gd 1.2 per nm² at 2.86–3.20 Å, Pd–Gd 3.7 per nm² at 2.88–3.40 Å", "structure": {"cell_A": [[6.187, 8.75, 0.0], [-12.375, 8.75, 0.0], [0.0, 0.0, 43.2]], "symbols": "Gd O O O Gd Gd O O O Gd O Gd O O Gd Gd O O Gd O Gd O O O Gd Gd O O O Gd O Gd O O Gd Gd O O Gd O Gd O O O Gd Gd O O O Gd O Gd O O Gd Gd O O Gd O Gd O O O Gd Gd O O O Gd O Gd O O Gd Gd O O Gd O Gd O O O Gd Gd O O O Gd O Gd O O Gd Gd O O Gd O Gd O O O Gd Gd O O O Gd O Gd O O Gd Gd O O Gd O Gd O O O Gd Gd O O O Gd O Gd O O Gd Gd O O Gd O Gd O O O Gd Gd O O O Gd O Gd O O Gd Gd O O Gd O Gd O O O Gd Gd O O O Gd O Gd O O Gd Gd O O Gd O Gd O O O Gd Gd O O O Gd O Gd O O Gd Gd O O Gd O O Co Pd O O Co Pd O O Co Pd O O Co Pd O O Co Pd O O Co Pd O O Co Pd O O Co Pd O O Co Pd O O Co Pd O O Co Pd O O Co Pd O O Co Pd O O Co Pd O O Co Pd O O Co Pd O O Co Pd O O Co Pd O O Co Pd O O Co Pd O O Co Pd O O Co Pd O O Co Pd O O Co Pd O O Co Pd O O Co Pd O O Co Pd O O Co Pd O O Co Pd O O Co Pd O O Co Pd O O Co Pd O O Co Pd O O Co Pd O O Co Pd O O Co Pd O O Co Pd O O Co Pd O O Co Pd O O Co Pd O O Co Pd O O Co Pd O O Co Pd O O Co Pd O O Co Pd O", "substrate_atoms": 200, "positions_from_the_learned_potential_A": [[1.77, 5.19, 7.19], [5.5, 8.12, 7.15], [-7.15, 9.62, 7.12], [-8.4, 13.95, 7.23], [-7.93, 11.72, 7.38], [-1.78, 7.34, 7.39], [-5.81, 12.05, 7.52], [2.1, 3.13, 7.46], [-0.42, 5.6, 7.35], [-4.99, 9.95, 7.54], [-0.76, 8.65, 8.71], [4.45, 6.7, 8.73], [2.08, 6.52, 8.86], [-0.49, 2.3, 9.01], [-1.51, 4.33, 8.97], [-7.76, 8.74, 9.04], [-5.69, 15.15, 9.14], [-8.32, 10.93, 9.38], [-10.67, 10.77, 9.32], [-5.51, 8.86, 9.38], [-1.33, 7.49, 10.74], [-5.69, 12.04, 10.78], [-8.27, 14.42, 10.76], [-0.48, 5.33, 10.87], [1.74, 5.74, 10.95], [-4.46, 10.14, 10.94], [2.07, 3.52, 11.01], [0.83, 7.92, 11.1], [-11.51, 9.54, 11.12], [-7.92, 12.19, 11.17], [3.95, 8.74, 12.46], [-4.83, 13.26, 12.55], [-2.35, 6.8, 12.56], [-8.54, 10.62, 12.69], [-7.73, 15.31, 12.78], [1.55, 2.19, 12.78], [-0.74, 2.5, 12.88], [2.35, 6.32, 13.01], [1.74, 8.61, 13.02], [-7.04, 13.13, 13.1], [-4.45, 9.71, 14.44], [2.24, 3.55, 14.51], [-0.86, 5.19, 14.52], [-11.36, 9.63, 14.61], [-1.74, 7.38, 14.68], [-7.93, 11.76, 14.68], [0.49, 7.81, 14.75], [5.18, 7.49, 14.83], [-6.68, 9.86, 14.84], [1.35, 5.61, 14.92], [-6.93, 13.05, 16.25], [1.35, 2.32, 16.33], [-4.1, 10.89, 16.35], [2.6, 6.7, 16.48], [-7.73, 8.75, 16.57], [-1.55, 4.38, 16.57], [-8.79, 10.8, 16.67], [-2.08, 6.61, 16.8], [-7.54, 15.18, 16.81], [0.74, 4.45, 16.89], [-7.54, 11.89, 18.23], [0.49, 7.64, 18.3], [-11.36, 10.02, 18.31], [-6.68, 9.69, 18.4], [-4.45, 10.12, 18.47], [1.74, 5.74, 18.47], [5.18, 7.87, 18.54], [-5.33, 12.31, 18.62], [-8.43, 13.95, 18.63], [-1.74, 7.79, 18.7], [0.8, 4.37, 19.97], [-7.94, 8.89, 20.07], [-8.56, 11.15, 20.06], [-5.45, 15.0, 20.22], [1.55, 2.19, 20.29], [4.64, 6.57, 20.31], [2.38, 6.91, 20.34], [-3.84, 10.68, 20.54], [-1.36, 4.21, 20.59], [-10.17, 8.75, 20.57], [1.76, 5.35, 21.88], [5.36, 7.9, 22.18], [-7.08, 9.57, 22.0], [-8.27, 13.97, 22.01], [-7.89, 11.78, 22.19], [-1.72, 7.36, 22.31], [-5.69, 12.16, 22.19], [2.12, 3.15, 22.23], [-0.48, 5.43, 22.4], [-4.86, 9.96, 22.47], [-0.66, 8.67, 23.75], [4.35, 6.66, 23.76], [2.19, 6.73, 23.42], [-0.36, 2.46, 24.35], [-4.56, 13.06, 23.86], [-7.84, 8.66, 23.89], [-6.33, 14.25, 24.51], [-8.29, 10.97, 24.23], [-10.48, 10.85, 24.1], [-5.7, 8.74, 24.35], [-1.32, 13.94, 7.19], [-3.78, 8.12, 7.15], [2.13, 9.62, 7.12], [-5.31, 5.2, 7.23], [1.35, 11.72, 7.38], [-4.88, 16.09, 7.39], [-2.71, 3.3, 7.52], [-1.0, 11.88, 7.46], [-3.51, 14.35, 7.35], [4.29, 9.95, 7.54], [-10.04, 8.65, 8.71], [-4.83, 6.7, 8.73], [-7.2, 6.52, 8.86], [-3.58, 11.05, 9.01], [-4.6, 13.08, 8.97], [1.52, 8.74, 9.04], [-2.59, 6.4, 9.14], [0.96, 10.93, 9.38], [-1.39, 10.77, 9.32], [3.77, 8.86, 9.38], [-4.43, 16.24, 10.74], [-2.6, 3.29, 10.78], [-5.17, 5.67, 10.76], [-3.57, 14.08, 10.87], [-7.54, 5.74, 10.95], [-1.36, 1.39, 10.94], [-1.02, 12.27, 11.01], [-8.45, 7.92, 11.1], [-2.23, 9.54, 11.12], [-4.82, 3.44, 11.17], [-5.33, 8.74, 12.46], [-1.74, 4.51, 12.55], [-5.45, 15.55, 12.56], [0.74, 10.62, 12.69], [-4.64, 6.56, 12.78], [-1.55, 10.94, 12.78], [-3.83, 11.25, 12.88], [-6.93, 6.32, 13.01], [-7.54, 8.61, 13.02], [-3.95, 4.38, 13.1], [-1.35, 0.96, 14.44], [-0.86, 12.3, 14.51], [-3.95, 13.94, 14.52], [-2.08, 9.63, 14.61], [-4.83, 16.13, 14.68], [1.35, 11.76, 14.68], [-8.79, 7.81, 14.75], [-4.1, 7.49, 14.83], [2.6, 9.86, 14.84], [-7.93, 5.61, 14.92], [-3.83, 4.3, 16.25], [-1.74, 11.07, 16.33], [-1.01, 2.14, 16.35], [-6.68, 6.7, 16.48], [1.55, 8.75, 16.57], [-4.64, 13.13, 16.57], [0.49, 10.8, 16.67], [-5.18, 15.36, 16.8], [-4.45, 6.43, 16.81], [-2.35, 13.2, 16.89], [-4.45, 3.14, 18.23], [-8.79, 7.64, 18.3], [-2.08, 10.02, 18.31], [2.6, 9.69, 18.4], [-1.35, 1.37, 18.47], [-7.54, 5.74, 18.47], [-4.1, 7.87, 18.54], [-2.24, 3.56, 18.62], [-5.33, 5.2, 18.63], [-11.02, 7.79, 18.7], [-2.25, 13.11, 19.98], [1.36, 8.91, 20.11], [0.75, 11.16, 20.11], [-2.35, 6.23, 20.28], [-1.55, 10.92, 20.31], [-4.63, 6.56, 20.31], [-6.92, 6.88, 20.39], [-0.74, 1.93, 20.65], [-4.43, 12.98, 20.51], [-0.86, 8.74, 20.67], [-7.52, 5.32, 21.95], [-3.96, 7.93, 22.08], [2.3, 9.67, 22.1], [-5.17, 5.22, 22.04], [1.32, 11.79, 22.29], [-4.8, 16.2, 22.13], [-2.53, 3.4, 22.46], [-1.01, 11.83, 22.28], [-3.61, 14.3, 22.34], [-1.67, 1.25, 22.68], [-10.04, 8.83, 23.44], [-4.88, 6.74, 23.73], [-7.16, 6.55, 23.67], [-3.51, 11.15, 23.67], [-1.49, 4.42, 24.05], [1.6, 8.7, 23.97], [-2.66, 6.28, 24.12], [0.63, 11.24, 24.33], [-1.44, 10.67, 24.11], [3.83, 8.81, 24.46], [-9.78, 9.87, 36.08], [-8.73, 8.41, 35.6], [0.7, 1.12, 35.55], [-7.5, 9.87, 35.2], [-9.07, 8.41, 33.8], [-7.93, 9.87, 33.34], [-11.02, 8.42, 33.3], [-6.79, 8.42, 32.84], [-8.39, 9.87, 31.51], [-7.25, 8.42, 31.02], [-10.35, 9.87, 31.01], [-6.12, 9.87, 30.53], [-7.71, 8.42, 29.19], [-6.56, 9.87, 28.7], [-9.66, 8.42, 28.73], [-11.62, 8.4, 28.25], [-6.96, 9.88, 26.84], [-5.78, 17.13, 26.45], [-8.95, 9.86, 26.51], [-10.89, 9.83, 26.05], [2.6, 4.04, 36.08], [-8.73, 11.33, 35.6], [0.7, 4.04, 35.55], [-7.5, 12.79, 35.2], [-9.07, 11.33, 33.8], [-7.93, 12.79, 33.34], [1.35, 2.58, 33.3], [-6.79, 11.33, 32.84], [-8.39, 12.79, 31.51], [-7.25, 11.33, 31.02], [2.03, 4.04, 31.01], [-6.12, 12.79, 30.53], [-7.72, 11.34, 29.2], [-6.58, 12.81, 28.7], [-9.68, 11.35, 28.72], [0.75, 2.6, 28.17], [-7.03, 12.81, 26.85], [0.28, 2.56, 26.33], [-8.99, 12.81, 26.4], [1.46, 4.02, 25.8], [-3.59, 6.95, 36.08], [-2.54, 5.5, 35.6], [-5.49, 6.96, 35.55], [-1.32, 6.96, 35.2], [-2.88, 5.5, 33.8], [-1.74, 6.96, 33.34], [-4.84, 5.5, 33.3], [-0.6, 5.5, 32.84], [-2.2, 6.96, 31.51], [-1.07, 5.5, 31.02], [-4.16, 6.95, 31.01], [0.07, 6.96, 30.54], [-1.53, 5.5, 29.2], [-0.39, 6.94, 28.71], [-3.48, 5.52, 28.75], [-5.43, 5.51, 28.26], [-0.82, 6.92, 26.86], [-5.8, 5.5, 26.48], [-2.78, 6.92, 26.39], [-4.7, 6.93, 25.99], [2.6, 6.95, 36.08], [3.64, 5.5, 35.6], [0.7, 6.96, 35.55], [4.87, 6.96, 35.2], [3.31, 5.5, 33.8], [4.45, 6.96, 33.34], [1.35, 5.5, 33.3], [-6.79, 14.25, 32.84], [3.98, 6.96, 31.51], [-7.25, 14.25, 31.02], [2.03, 6.95, 31.01], [-6.12, 15.71, 30.52], [-7.72, 14.25, 29.19], [-6.58, 15.7, 28.69], [2.7, 5.48, 28.73], [0.75, 5.48, 28.24], [-7.02, 15.7, 26.83], [0.44, 5.5, 26.42], [3.34, 6.94, 26.52], [1.43, 6.99, 26.01], [-3.59, 9.87, 36.08], [-2.54, 8.41, 35.6], [-5.49, 9.87, 35.55], [-1.32, 9.87, 35.2], [-2.88, 8.41, 33.8], [-1.74, 9.87, 33.34], [-4.84, 8.42, 33.3], [-0.6, 8.42, 32.84], [-2.2, 9.87, 31.51], [-1.07, 8.42, 31.02], [-4.16, 9.87, 31.01], [0.07, 9.88, 30.52], [-1.52, 8.41, 29.19], [-0.37, 9.89, 28.68], [-3.48, 8.37, 28.71], [-5.43, 8.4, 28.2], [-0.79, 9.91, 26.78], [-5.73, 8.48, 26.32], [-2.8, 9.94, 26.59], [-4.65, 9.98, 26.14], [2.6, 9.87, 36.08], [3.64, 8.41, 35.6], [0.7, 9.87, 35.55], [-1.32, 1.12, 35.2], [3.31, 8.41, 33.8], [4.45, 9.87, 33.34], [1.35, 8.42, 33.3], [5.58, 8.42, 32.84], [3.98, 9.87, 31.51], [5.12, 8.42, 31.02], [2.03, 9.87, 31.01], [0.08, 1.13, 30.53], [4.66, 8.42, 29.2], [-0.38, 1.13, 28.69], [2.71, 8.43, 28.76], [0.75, 8.41, 28.28], [-0.81, 1.1, 26.86], [0.32, 8.38, 26.51], [3.45, 9.81, 26.46], [1.53, 9.75, 26.04], [-3.59, 12.79, 36.08], [-2.54, 11.33, 35.6], [-5.49, 12.79, 35.55], [-1.32, 12.79, 35.2], [-2.88, 11.33, 33.8], [-1.74, 12.79, 33.34], [-4.84, 11.33, 33.3], [-0.6, 11.33, 32.84], [-2.2, 12.79, 31.51], [-1.07, 11.33, 31.02], [-4.16, 12.79, 31.01], [0.07, 12.79, 30.52], [-1.51, 11.34, 29.19], [-0.37, 12.78, 28.68], [-3.48, 11.36, 28.78], [-5.44, 11.36, 28.29], [-0.75, 12.77, 26.78], [-5.8, 11.34, 26.51], [-2.74, 12.8, 26.49], [-4.68, 12.79, 26.07], [-3.59, 4.04, 36.08], [-2.54, 2.58, 35.6], [-5.49, 4.04, 35.55], [-1.32, 4.04, 35.2], [-2.88, 2.58, 33.8], [-1.74, 4.04, 33.34], [1.35, 11.33, 33.3], [-0.6, 2.58, 32.84], [-2.2, 4.04, 31.51], [-1.07, 2.58, 31.02], [-4.16, 4.04, 31.01], [0.07, 4.04, 30.51], [-1.51, 2.57, 29.18], [-0.39, 4.03, 28.67], [-3.47, 2.54, 28.71], [0.77, 11.33, 28.18], [-0.82, 4.05, 26.77], [0.52, 11.34, 26.28], [-2.83, 4.07, 26.55], [-4.67, 4.14, 25.97], [-9.78, 6.95, 36.08], [-2.54, 14.25, 35.6], [-5.49, 15.71, 35.55], [-7.5, 6.96, 35.2], [-2.88, 14.25, 33.8], [-7.93, 6.96, 33.34], [-4.84, 14.25, 33.3], [-6.79, 5.5, 32.84], [-8.39, 6.96, 31.51], [-7.25, 5.5, 31.02], [-4.16, 15.7, 31.01], [-6.12, 6.96, 30.52], [-7.71, 5.5, 29.19], [-6.57, 6.97, 28.68], [-3.49, 14.26, 28.74], [-5.44, 14.26, 28.21], [-7.0, 6.98, 26.81], [-5.85, 14.27, 26.35], [-8.99, 6.95, 26.45], [-4.7, 15.72, 25.95]], "relaxed_positions_A": [[1.77, 5.19, 7.19], [5.5, 8.12, 7.15], [-7.15, 9.62, 7.12], [-8.4, 13.95, 7.23], [-7.93, 11.72, 7.38], [-1.78, 7.34, 7.39], [-5.81, 12.05, 7.52], [2.1, 3.13, 7.46], [-0.42, 5.6, 7.35], [-4.99, 9.95, 7.54], [-0.76, 8.65, 8.71], [4.45, 6.7, 8.73], [2.08, 6.52, 8.86], [-0.49, 2.3, 9.01], [-1.51, 4.33, 8.97], [-7.76, 8.74, 9.04], [-5.69, 15.15, 9.14], [-8.32, 10.93, 9.38], [-10.67, 10.77, 9.32], [-5.51, 8.86, 9.38], [-1.33, 7.49, 10.74], [-5.69, 12.04, 10.78], [-8.27, 14.42, 10.76], [-0.48, 5.33, 10.87], [1.74, 5.74, 10.95], [-4.46, 10.14, 10.94], [2.07, 3.52, 11.01], [0.83, 7.92, 11.1], [-11.51, 9.54, 11.12], [-7.92, 12.19, 11.17], [3.95, 8.74, 12.46], [-4.83, 13.26, 12.55], [-2.35, 6.8, 12.56], [-8.54, 10.62, 12.69], [-7.73, 15.31, 12.78], [1.55, 2.19, 12.78], [-0.74, 2.5, 12.88], [2.35, 6.32, 13.01], [1.74, 8.61, 13.02], [-7.04, 13.13, 13.1], [-4.45, 9.71, 14.44], [2.24, 3.55, 14.51], [-0.86, 5.19, 14.52], [-11.36, 9.63, 14.61], [-1.74, 7.38, 14.68], [-7.93, 11.76, 14.68], [0.49, 7.81, 14.75], [5.18, 7.49, 14.83], [-6.68, 9.86, 14.84], [1.35, 5.61, 14.92], [-6.93, 13.05, 16.25], [1.35, 2.32, 16.33], [-4.1, 10.89, 16.35], [2.6, 6.7, 16.48], [-7.73, 8.75, 16.57], [-1.55, 4.38, 16.57], [-8.79, 10.8, 16.67], [-2.08, 6.61, 16.8], [-7.54, 15.18, 16.81], [0.74, 4.45, 16.89], [-7.54, 11.89, 18.23], [0.49, 7.64, 18.3], [-11.36, 10.02, 18.31], [-6.68, 9.69, 18.4], [-4.45, 10.12, 18.47], [1.74, 5.74, 18.47], [5.18, 7.87, 18.54], [-5.33, 12.31, 18.62], [-8.43, 13.95, 18.63], [-1.74, 7.79, 18.7], [0.78, 4.37, 19.99], [-7.93, 8.89, 20.11], [-8.54, 11.16, 20.12], [-5.46, 15.01, 20.24], [1.55, 2.2, 20.32], [4.64, 6.58, 20.35], [2.38, 6.91, 20.38], [-3.85, 10.67, 20.57], [-1.38, 4.21, 20.63], [-10.16, 8.75, 20.61], [1.76, 5.36, 21.93], [5.34, 7.89, 22.24], [-7.11, 9.54, 22.1], [-8.27, 13.98, 22.08], [-7.89, 11.77, 22.27], [-1.72, 7.37, 22.37], [-5.68, 12.17, 22.26], [2.11, 3.16, 22.29], [-0.48, 5.45, 22.45], [-4.88, 9.94, 22.53], [-0.67, 8.67, 23.89], [4.36, 6.65, 23.86], [2.17, 6.71, 23.53], [-0.37, 2.44, 24.48], [-4.54, 13.08, 23.94], [-7.85, 8.63, 24.03], [-6.35, 14.2, 24.63], [-8.24, 10.97, 24.35], [-10.46, 10.9, 24.21], [-5.69, 8.73, 24.44], [-1.32, 13.94, 7.19], [-3.78, 8.12, 7.15], [2.13, 9.62, 7.12], [-5.31, 5.2, 7.23], [1.35, 11.72, 7.38], [-4.88, 16.09, 7.39], [-2.71, 3.3, 7.52], [-1.0, 11.88, 7.46], [-3.51, 14.35, 7.35], [4.29, 9.95, 7.54], [-10.04, 8.65, 8.71], [-4.83, 6.7, 8.73], [-7.2, 6.52, 8.86], [-3.58, 11.05, 9.01], [-4.6, 13.08, 8.97], [1.52, 8.74, 9.04], [-2.59, 6.4, 9.14], [0.96, 10.93, 9.38], [-1.39, 10.77, 9.32], [3.77, 8.86, 9.38], [-4.43, 16.24, 10.74], [-2.6, 3.29, 10.78], [-5.17, 5.67, 10.76], [-3.57, 14.08, 10.87], [-7.54, 5.74, 10.95], [-1.36, 1.39, 10.94], [-1.02, 12.27, 11.01], [-8.45, 7.92, 11.1], [-2.23, 9.54, 11.12], [-4.82, 3.44, 11.17], [-5.33, 8.74, 12.46], [-1.74, 4.51, 12.55], [-5.45, 15.55, 12.56], [0.74, 10.62, 12.69], [-4.64, 6.56, 12.78], [-1.55, 10.94, 12.78], [-3.83, 11.25, 12.88], [-6.93, 6.32, 13.01], [-7.54, 8.61, 13.02], [-3.95, 4.38, 13.1], [-1.35, 0.96, 14.44], [-0.86, 12.3, 14.51], [-3.95, 13.94, 14.52], [-2.08, 9.63, 14.61], [-4.83, 16.13, 14.68], [1.35, 11.76, 14.68], [-8.79, 7.81, 14.75], [-4.1, 7.49, 14.83], [2.6, 9.86, 14.84], [-7.93, 5.61, 14.92], [-3.83, 4.3, 16.25], [-1.74, 11.07, 16.33], [-1.01, 2.14, 16.35], [-6.68, 6.7, 16.48], [1.55, 8.75, 16.57], [-4.64, 13.13, 16.57], [0.49, 10.8, 16.67], [-5.18, 15.36, 16.8], [-4.45, 6.43, 16.81], [-2.35, 13.2, 16.89], [-4.45, 3.14, 18.23], [-8.79, 7.64, 18.3], [-2.08, 10.02, 18.31], [2.6, 9.69, 18.4], [-1.35, 1.37, 18.47], [-7.54, 5.74, 18.47], [-4.1, 7.87, 18.54], [-2.24, 3.56, 18.62], [-5.33, 5.2, 18.63], [-11.02, 7.79, 18.7], [-2.24, 13.1, 20.02], [1.37, 8.92, 20.15], [0.77, 11.18, 20.17], [-2.34, 6.24, 20.31], [-1.55, 10.92, 20.36], [-4.63, 6.56, 20.34], [-6.92, 6.88, 20.44], [-0.75, 1.92, 20.69], [-4.43, 12.98, 20.55], [-0.84, 8.74, 20.72], [-7.51, 5.31, 22.02], [-3.95, 7.91, 22.14], [2.34, 9.66, 22.16], [-5.15, 5.21, 22.1], [1.33, 11.78, 22.36], [-4.81, 16.21, 22.18], [-2.51, 3.42, 22.55], [-1.01, 11.82, 22.36], [-3.6, 14.33, 22.38], [-1.64, 1.26, 22.77], [-10.05, 8.88, 23.49], [-4.86, 6.71, 23.84], [-7.16, 6.47, 23.84], [-3.52, 11.14, 23.72], [-1.44, 4.44, 24.15], [1.6, 8.72, 24.05], [-2.64, 6.3, 24.24], [0.65, 11.25, 24.43], [-1.44, 10.69, 24.26], [3.86, 8.81, 24.59], [-9.78, 9.87, 36.18], [-8.73, 8.41, 35.69], [0.7, 1.12, 35.65], [-7.5, 9.87, 35.3], [-9.07, 8.42, 33.89], [-7.93, 9.87, 33.43], [-11.02, 8.42, 33.39], [-6.79, 8.42, 32.93], [-8.39, 9.87, 31.6], [-7.25, 8.42, 31.11], [-10.35, 9.87, 31.11], [-6.11, 9.87, 30.63], [-7.71, 8.42, 29.28], [-6.57, 9.87, 28.8], [-9.66, 8.41, 28.82], [-11.62, 8.4, 28.34], [-6.98, 9.88, 26.96], [-5.81, 17.13, 26.55], [-8.97, 9.85, 26.63], [-10.92, 9.81, 26.15], [2.6, 4.04, 36.18], [-8.73, 11.33, 35.69], [0.7, 4.04, 35.65], [-7.5, 12.79, 35.3], [-9.07, 11.33, 33.89], [-7.93, 12.79, 33.43], [1.35, 2.58, 33.39], [-6.79, 11.33, 32.93], [-8.39, 12.79, 31.6], [-7.25, 11.33, 31.11], [2.03, 4.04, 31.11], [-6.11, 12.79, 30.63], [-7.73, 11.33, 29.29], [-6.59, 12.81, 28.8], [-9.68, 11.35, 28.82], [0.75, 2.59, 28.27], [-7.04, 12.81, 26.97], [0.28, 2.55, 26.43], [-9.0, 12.81, 26.51], [1.44, 4.04, 25.9], [-3.59, 6.96, 36.18], [-2.54, 5.5, 35.69], [-5.48, 6.96, 35.65], [-1.32, 6.96, 35.3], [-2.88, 5.5, 33.89], [-1.74, 6.96, 33.43], [-4.84, 5.5, 33.39], [-0.6, 5.5, 32.93], [-2.2, 6.96, 31.6], [-1.07, 5.5, 31.11], [-4.16, 6.96, 31.11], [0.08, 6.96, 30.63], [-1.53, 5.5, 29.29], [-0.39, 6.95, 28.81], [-3.48, 5.52, 28.85], [-5.43, 5.51, 28.34], [-0.83, 6.93, 26.97], [-5.83, 5.51, 26.56], [-2.79, 6.93, 26.53], [-4.7, 6.94, 26.11], [2.6, 6.96, 36.18], [3.65, 5.5, 35.69], [0.7, 6.96, 35.65], [4.87, 6.96, 35.3], [3.31, 5.5, 33.89], [4.45, 6.96, 33.43], [1.35, 5.5, 33.39], [-6.79, 14.25, 32.93], [3.99, 6.96, 31.6], [-7.25, 14.25, 31.11], [2.03, 6.96, 31.11], [-6.11, 15.71, 30.62], [-7.73, 14.25, 29.29], [-6.58, 15.7, 28.8], [2.7, 5.47, 28.81], [0.75, 5.48, 28.34], [-7.03, 15.69, 26.95], [0.41, 5.51, 26.53], [3.34, 6.93, 26.63], [1.42, 6.98, 26.1], [-3.59, 9.87, 36.18], [-2.54, 8.41, 35.69], [-5.48, 9.87, 35.65], [-1.32, 9.87, 35.3], [-2.88, 8.42, 33.89], [-1.74, 9.87, 33.43], [-4.84, 8.42, 33.39], [-0.6, 8.42, 32.93], [-2.2, 9.87, 31.6], [-1.07, 8.42, 31.11], [-4.16, 9.87, 31.11], [0.07, 9.88, 30.61], [-1.52, 8.41, 29.28], [-0.37, 9.89, 28.77], [-3.48, 8.38, 28.81], [-5.43, 8.41, 28.3], [-0.79, 9.91, 26.9], [-5.74, 8.5, 26.43], [-2.82, 9.94, 26.69], [-4.68, 10.0, 26.2], [2.6, 9.87, 36.18], [3.65, 8.41, 35.69], [0.7, 9.87, 35.65], [-1.32, 1.12, 35.3], [3.31, 8.42, 33.89], [4.45, 9.87, 33.43], [1.35, 8.42, 33.39], [5.59, 8.42, 32.93], [3.99, 9.87, 31.6], [5.12, 8.42, 31.11], [2.03, 9.87, 31.11], [0.08, 1.13, 30.62], [4.66, 8.42, 29.29], [-0.37, 1.13, 28.79], [2.71, 8.43, 28.86], [0.76, 8.41, 28.36], [-0.81, 1.1, 26.98], [0.32, 8.38, 26.59], [3.44, 9.81, 26.58], [1.53, 9.75, 26.14], [-3.59, 12.79, 36.18], [-2.54, 11.33, 35.69], [-5.48, 12.79, 35.65], [-1.32, 12.79, 35.3], [-2.88, 11.33, 33.89], [-1.74, 12.79, 33.43], [-4.84, 11.33, 33.39], [-0.6, 11.33, 32.93], [-2.2, 12.79, 31.6], [-1.07, 11.33, 31.11], [-4.16, 12.79, 31.11], [0.08, 12.79, 30.61], [-1.51, 11.34, 29.28], [-0.37, 12.78, 28.77], [-3.48, 11.36, 28.87], [-5.44, 11.35, 28.39], [-0.76, 12.77, 26.89], [-5.82, 11.34, 26.61], [-2.75, 12.79, 26.59], [-4.7, 12.77, 26.17], [-3.59, 4.04, 36.18], [-2.54, 2.58, 35.69], [-5.48, 4.04, 35.65], [-1.32, 4.04, 35.3], [-2.88, 2.58, 33.89], [-1.74, 4.04, 33.43], [1.35, 11.33, 33.39], [-0.6, 2.58, 32.93], [-2.2, 4.04, 31.6], [-1.07, 2.58, 31.11], [-4.16, 4.04, 31.11], [0.07, 4.04, 30.61], [-1.52, 2.57, 29.28], [-0.39, 4.03, 28.77], [-3.47, 2.54, 28.8], [0.77, 11.33, 28.28], [-0.83, 4.04, 26.9], [0.52, 11.34, 26.38], [-2.84, 4.08, 26.64], [-4.68, 4.16, 26.05], [-9.78, 6.96, 36.18], [-2.54, 14.25, 35.69], [-5.48, 15.71, 35.65], [-7.5, 6.96, 35.3], [-2.88, 14.25, 33.89], [-7.93, 6.96, 33.43], [-4.84, 14.25, 33.39], [-6.79, 5.5, 32.93], [-8.39, 6.96, 31.6], [-7.25, 5.5, 31.11], [-4.16, 15.71, 31.11], [-6.11, 6.96, 30.62], [-7.71, 5.5, 29.28], [-6.58, 6.97, 28.77], [-3.49, 14.26, 28.84], [-5.44, 14.26, 28.32], [-7.01, 6.99, 26.92], [-5.85, 14.26, 26.46], [-9.01, 6.94, 26.56], [-4.73, 15.72, 26.03]], "largest_force_eV_per_A": 0.071}, "notes_on_the_results": {"known_limit": "Against measurements of liquid metals on crystals with a gap, this method's works of separation did worse than predicting no change. They are those of ideal, clean faces, and can be many times the measured ones, above all on diamond, SiC and nitrides. Where our DFT code holds a lanthanide's 4f shell in the core, it uses pslibrary's PAW files with an added f projector. That projector was set by agreement with VASP, so a repeat in VASP isn't wholly independent. ", "warnings": ["The joined cell has rearranged, moving an atom of O in Gd₂O₃ by 1.2 Å, and another search could end elsewhere."]}, "run_times": ["structure search with the learned potential PET-MAD and D3 (380 atoms): 1,773 s on 16 vCPUs (AMD EPYC).", "r²SCAN+rVV10 potentials and edges of a bulk crystal in our DFT code (40 atoms): 15 s on 16 vCPUs (AMD EPYC).", "HSE06 band edges of a bulk crystal in our DFT code (40 atoms): 206 s on 60 vCPUs (AMD EPYC).", "r²SCAN+rVV10 relaxation of a slab in our DFT code, 2 runs (380 atoms): 11,028 to 16,143 s each on 60 vCPUs (AMD EPYC, Intel Xeon).", "r²SCAN+rVV10 single point of a slab in our DFT code, 2 runs (380 atoms): 4,838 to 5,718 s each on 60 vCPUs (AMD EPYC).", "r²SCAN+rVV10 relaxation of a slab in our DFT code, 2 runs (200 atoms): 2,323 to 2,419 s each on 16 vCPUs (Intel Xeon).", "r²SCAN+rVV10 single point of a slab in our DFT code, 2 runs (200 atoms): 1,227 to 1,395 s each on 16 vCPUs (Intel Xeon).", "r²SCAN+rVV10 relaxation of a slab in our DFT code (180 atoms): 348 s on 16 vCPUs (Intel Xeon).", "r²SCAN+rVV10 single point of a slab in our DFT code (180 atoms): 467 s on 16 vCPUs (Intel Xeon)."]}